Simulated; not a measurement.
{"formula": "SnIrS", "space_group": "P2_1/c", "property": "Seebeck coefficient against doping and temperature", "of": {"carriers": "holes"}, "method": {"name": "Boltzmann equation at a constant relaxation time, on r²SCAN's bands with spin–orbit coupling", "program": "The DFT code and BoltzTraP2 26.3.1", "known_error": "In our tests on 18 doped crystals with gaps under 1 eV in r²SCAN, it missed 76 measured coefficients by 24 μV/K in the median, and nine in ten by under 100."}, "notes": ["BoltzTraP2 interpolated the bands from 448 k-points that symmetry leaves distinct, and misses further points near the edges by about 1 meV.", "The undoped values hang on the gap, and the coefficient above all on the assumption that electrons and holes have the same relaxation time. At 300 K they hold only for a perfect crystal, since a real one's defects can outnumber so few carriers.", "Each mass is that of one parabolic band with as many holes and the same conductivity or Seebeck coefficient. Those are of the holes alone, and count the undoped crystal's own among them.", "The values without an axis are for grains of all orientations side by side. In so low a symmetry the axes are the conductivity's principal ones, which are found anew at each doping and temperature.", "While one sign of carrier conducts, the coefficient depends on how the relaxation time changes with energy, and not on its length. The second set of values has scattering in proportion to the density of states, which in doped crystals missed measurements by more, nearly always falling short, and sometimes had the wrong sign.", "The highest power factor is sought among the dopings of 10¹⁷ to 10²¹ per cm³ that give the coefficient the carriers' own sign, and leave the Fermi level within 0.5 eV of the gap.", "Doping only moves the Fermi level in the static crystal's bands, which is crude at 10²¹ per cm³. Phonon drag and polarons are left out, and whether the crystal can be so doped or so heated isn't calculated."], "caution": "Some of these results are doubtful; see the notes after them.", "values": {"net_doping_per_cm3": [1e+18, 1e+19, 1e+20, 1e+21], "seebeck_coefficient_microvolt_per_K": {"300 K": [398, 210, 74, 27], "600 K": [146, 275, 137, 53], "900 K": [67, 137, 182, 79]}, "seebeck_coefficient_with_scattering_by_density_of_states_microvolt_per_K": {"300 K": [341, 158, 32, -17], "600 K": [268, 228, 75, -20], "900 K": [194, 196, 111, -12]}, "seebeck_coefficient_by_axis_microvolt_per_K": {"best conducting": {"300 K": [401, 212, 76, 25], "600 K": [295, 295, 140, 49], "900 K": [196, 229, 187, 73]}, "second": {"300 K": [397, 210, 73, 15], "600 K": [-17, 246, 132, 35], "900 K": [-69, 20, 163, 61]}, "third": {"300 K": [389, 201, 61, 50], "600 K": [-62, 227, 133, 91], "900 K": [-109, -15, 189, 124]}}, "conductivity_over_relaxation_time_1e18_per_ohm_m_s": {"300 K": [0.07, 0.68, 5.9, 36], "600 K": [0.25, 0.66, 5.5, 34], "900 K": [1.2, 1.4, 5.1, 31]}, "conductivity_over_relaxation_time_by_axis_1e18_per_ohm_m_s": {"best conducting": {"300 K": [0.13, 1.3, 12, 74], "600 K": [0.41, 1.3, 11, 69], "900 K": [2.0, 2.4, 10, 62]}, "second": {"300 K": [0.049, 0.48, 4.1, 19], "600 K": [0.22, 0.47, 3.8, 18], "900 K": [1.1, 1.1, 3.4, 17]}, "third": {"300 K": [0.025, 0.25, 1.8, 15], "600 K": [0.12, 0.23, 1.7, 15], "900 K": [0.6, 0.6, 1.6, 14]}}, "undoped_seebeck_coefficient_microvolt_per_K": {"300 K": 123, "600 K": 78, "900 K": 58}, "undoped_seebeck_coefficient_with_scattering_by_density_of_states_microvolt_per_K": {"300 K": 335, "600 K": 254, "900 K": 193}, "undoped_seebeck_coefficient_by_axis_microvolt_per_K": {"best conducting": {"300 K": 490, "600 K": 262, "900 K": 191}, "second": {"300 K": -180, "600 K": -99, "900 K": -79}, "third": {"300 K": -202, "600 K": -140, "900 K": -119}}, "undoped_conductivity_over_relaxation_time_1e18_per_ohm_m_s": {"300 K": 0.0035, "600 K": 0.23, "900 K": 1.2}, "undoped_conductivity_over_relaxation_time_by_axis_1e18_per_ohm_m_s": {"best conducting": {"300 K": 0.0048, "600 K": 0.35, "900 K": 1.9}, "second": {"300 K": 0.0036, "600 K": 0.22, "900 K": 1.1}, "third": {"300 K": 0.002, "600 K": 0.12, "900 K": 0.6}}, "undoped_carriers_of_each_sign_per_cm3": {"300 K": 3e+16, "600 K": 2.4e+18, "900 K": 1.5e+19}, "fermi_level_below_the_valence_band_top_eV": {"300 K": [-0.05, 0.01, 0.14, 0.46], "600 K": [-0.11, -0.04, 0.12, 0.44], "900 K": [-0.09, -0.07, 0.08, 0.41]}, "conductivity_mass_in_electron_masses": {"300 K": [0.41, 0.41, 0.48, 0.78], "600 K": [0.46, 0.46, 0.51, 0.83], "900 K": [0.53, 0.53, 0.57, 0.91]}, "seebeck_mass_in_electron_masses": {"300 K": [0.48, 0.49, 0.55, 0.89], "600 K": [0.53, 0.53, 0.58, 0.89], "900 K": [0.59, 0.6, 0.63, 0.91]}, "highest_power_factor_over_relaxation_time_1e10_W_per_m_K2_s": {"300 K": 3.5, "600 K": 11, "900 K": 20}, "doping_at_that_power_factor_per_cm3": {"300 K": 3e+19, "600 K": 1e+20, "900 K": 4e+20}, "seebeck_coefficient_at_that_power_factor_microvolt_per_K": {"300 K": 128, "600 K": 117, "900 K": 112}, "gap_of_these_bands_eV": 0.31}, "structure": {"cell": {"a": 6.211, "b": 6.248, "c": 6.449, "beta": 114.25}, "sites": [["Sn", "4e", 0.1676, 0.1368, 0.3192], ["Ir", "4e", 0.2527, 0.5135, 0.2148], ["S", "4e", 0.3457, 0.6226, 0.6179]], "relaxed_in": "r²SCAN", "starting_structure": "a guess, made by putting other elements into a known structure and scaling its cell"}, "ground_state": {"method": "r²SCAN", "program": "dft", "energy_above_hull_meV_per_atom": 110, "magnetic_order": "none"}, "notes_on_the_results": {"notes": ["The undoped crystal's own electrons and holes change the coefficient by 10 μV/K or more up to 10¹⁹ per cm³ at 600 K and up to 10¹⁹ at 900 K, and the second set's often at heavier doping and lower temperature too. Those values hang on the gap, and on giving electrons and holes the same relaxation time. r²SCAN usually makes a gap too narrow. HSE06 gives these bands a gap of 0.70 eV.", "The bands have a gap of 0.31 eV, against a gap of 0.35 eV without spin–orbit coupling.", "Within 0.3 eV of their top, the valence bands have maxima at the zone-boundary point k = (0.5, 0, 0) (one valley). Here k is in the reciprocal axes of the conventional cell. Valleys with a barrier of under 15 meV between them count as one.", "The remaining notes are on the crystal's structure and ground state.", "The crystal lies 110 meV per atom above another structure of this formula, one from our own calculations in space group P2_1/c too but with its atoms arranged differently.", "In r²SCAN, a gap as narrow as this crystal's is often half the real one, or less."]}, "run_times": {"this_property": ["r²SCAN+SOC single point with band energies, 3 runs (12 atoms, 96 k-points): from 24 s (bands at 60 k-points) to 70 s (bands at 225 k-points) on 16 vCPUs (AMD EPYC), summing to 2.6 min.", "BoltzTraP2, band interpolation and Boltzmann transport (12 atoms, 8 bands, 448 irreducible k-points): 5 s on 4 vCPUs (Intel Xeon).", "BoltzTraP2, band interpolation and search for valleys (12 atoms, 8 bands, 448 irreducible k-points): 4 s on 4 vCPUs (Intel Xeon).", "Together these used 43 vCPU-minutes."]}}